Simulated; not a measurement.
{"material": "I4₁/a BaAu₂O₄(112) on Fm-3m CaF₂(110)", "family": "junctions of semiconductors and insulators", "design": {"substrate": "CaF2", "film": "BaAu2O4", "fit": 1}, "method": "One abrupt interface between two stoichiometric slabs in vacuum, at 0 K, with the film strained to the substrate. Indices are on the axes of each space group's standard setting. Each crystal was relaxed beforehand in r²SCAN+rVV10 in VASP. The learned potential PET-MAD ranked its faces and endings, and with D3 chose the arrangement, and but for magnetic metals and some other magnets set the film's thinning and inner displacements and each slab's far face, which DFT holds as they are. r²SCAN+rVV10 in our DFT code (PAW, 480 eV, dipole correction) relaxed up to 6 Å on each side of the interface, and the same atoms of each slab alone, for up to three pairs of endings. The values are those of the pair with the highest work of separation less the cost of its two cuts, which is the potential's less what the bare slabs gain in DFT. That pair's bare film is then compared, by its shape, with a table, made once beforehand, of the substrates that this library's calculations relaxed for the same cut of its face. Here the most like of them lies clearly above the lowest in a cell that tiles this one, of those with no more paired anions. So the film is also started from that lowest slab, strained to fit, and relaxed and run in the same way as the search's. It ends 0.40 J/m² lower, so the work of separation, the film's bare levels and the dipole are that film's. The field that carries the film's band edges to the interface in the joined cell is still fitted with the search's own film. Band edges are those of the unstrained bulk crystals in HSE06, plus any spin–orbit shift, lined up by the atoms' potentials in each slab's middle, and followed to the interface along any field there. The spin–orbit shifts of BaAu₂O₄ are from r²SCAN in VASP.", "check_against_measurements": {"summary": "The valence offsets were compared with published measurements on 103 pairs, whatever face was measured, and the conduction offsets on 40, many of them derived from measured gaps. They were 0.91 and 0.93 eV off (root mean square). Half of the valence offsets were within 0.38 eV, but 19 missed by over 1 eV, and the worst by 3.9 eV. Sorted afterwards, those with a face that is said to be made neutral by a partly filled plane, or with a warning of a field, did no better than predicting no change, and those with a gap of over 6 eV were about 1.2 eV off. The work and the dipole are unchecked. About a fifth of the library was added after this comparison: most of its magnets, ordered alloys and semimetals, every crystal of over 24 atoms, and those with Pr, Nd or a noble gas.", "properties": {"valence offset": {"bar": "missed, with a mean error in a change of 0.92 eV, against a bar of 0.35 and 1.76 for predicting no change", "least_change_taken_as_resolved": "0.95 eV"}, "conduction offset": {"bar": "missed, with a mean error in a change of 0.70 eV, against a bar of 0.35 and 1.42 for predicting no change", "least_change_taken_as_resolved": "0.95 eV"}}}, "known_limit": "Our DFT code often warns that a k-mesh, which is shifted off Γ, lacks the crystal's symmetry. For 107 bulk crystals with that warning, the HSE06 gaps were within 0.1 eV of VASP's. Its effect on the slabs is untested.", "warnings": ["Nothing tests how far the two crystals would react in time, or whether this interface could be grown. Other faces, endings or oxygen contents can give very different values."], "caution": "Some of these results are doubtful; see the notes after them.", "substrate": {"formula": "CaF2", "space_group": "Fm-3m", "lattice_lengths_A": [5.427, 5.427, 5.427], "face": "(110)", "cells_in_the_ending": 1, "outer_planes_before_relaxing": "CaF₂, CaF₂ at 1.9 Å", "on_the_relaxed_bare_face": "each element's outermost atom lies at a depth of 0.0 Å for F and 0.2 Å for Ca", "hse06_gap_eV": 9.49, "r2scan_rvv10_gap_without_spin_orbit_coupling_eV": 7.94, "spin_orbit_coupling_included": false, "bare_ionisation_energy_eV": 8.78, "bare_electron_affinity_eV": -0.71}, "film": {"formula": "BaAu2O4", "space_group": "I4_1/a", "lattice_lengths_A": [6.426, 6.426, 10.284], "face": "(112)", "cells_in_the_ending": 1, "outer_planes_before_relaxing": "AuO, O at 0.6 Å, O at 1.0 Å, Ba₂Au₂O₂ at 1.7 Å (the cut goes through a plane of Au₂O₂, and leaves it partly filled, with AuO)", "on_the_relaxed_bare_face": "each element's outermost atom lies at a depth of 0.0 Å for O, 0.6 Å for Au and 1.7 Å for Ba", "note": "The lattice lengths are the unstrained crystal's, and the bare levels the strained film's.", "hse06_gap_eV": 3.0, "r2scan_rvv10_gap_without_spin_orbit_coupling_eV": 1.83, "spin_orbit_coupling_included": true, "bare_ionisation_energy_eV": 7.02, "bare_electron_affinity_eV": 4.02}, "fit": "1 cell of BaAu₂O₄(112) on 3 of CaF₂(110), with [11-1] along [1-1-2], in 62.5 Å² and 174 atoms; the film is strained by +3.4% and −3.1% in the plane and +0.5% along its normal", "values": {"valence_offset_eV": 2.73, "conduction_offset_eV": -3.76, "work_of_separation_J_per_m2": 0.64, "shortest_distance_across_A": 2.05, "interface_dipole_eV": 0.97, "alignment": "straddling (type I), with the lower conduction edge in BaAu₂O₄ and the higher valence edge in BaAu₂O₄"}, "standard_errors": {}, "definitions": {"valence_offset_eV": "The film's valence edge less the substrate's.", "conduction_offset_eV": "The film's conduction edge less the substrate's.", "work_of_separation_J_per_m2": "The energy to part the interface into two relaxed slabs, with the film still strained.", "shortest_distance_across_A": "The shortest distance between an atom of the substrate and one of the film.", "interface_dipole_eV": "How far joining raises the film's levels against the substrate's, from where a common vacuum level puts them."}, "search": ["the learned potential PET-MAD, with D3's dispersion, relaxed 32 placings, and has a work of separation of 1.16 J/m² for this one, against its own bare slabs", "CaF₂ ends, before relaxing and in one cell of its face, in CaF₂, CaF₂ at 1.9 Å", "BaAu₂O₄ ends, before relaxing and in one cell of its face, in AuO, O at 0.6 Å, O at 1.0 Å, Ba₂Au₂O₂ at 1.7 Å (the cut goes through a plane of Au₂O₂, and leaves it partly filled, with AuO)"], "other_endings": [], "bonding": "shortest distance across 2.05 Å (Au–F, the film's atom first); contacts within 1.17 times their covalent radii and 0.7 Å of both atoms' shortest: Au–F 1.6 per nm² at 2.05 Å, O–Ca 4.8 per nm² at 2.19–2.61 Å, Ba–F 1.6 per nm² at 2.86 Å", "structure": {"cell_A": [[3.837, 5.427, 0.0], [-7.675, 5.427, 0.0], [0.0, 0.0, 53.76]], "symbols": "Ca F F Ca F F Ca F F Ca F F Ca F F Ca F F Ca F F Ca F F Ca F F Ca F F Ca F F Ca F F Ca F F Ca F F Ca F F Ca F F Ca F F Ca F F Ca F F Ca F F Ca F F Ca F F Ca F F Ca F F Ca F F Ca F F Ca F F Ca F F Ca F F Ca F F Au O O O O Ba Ba Au Au O O O O Au Au O O O O Ba Ba Au Au O O O O Au Au O O O O Ba Ba Au Au O O O O Au Au O O O O Ba Ba Au Au O O O O Au Au O O O O Ba Ba Au Au O O O O Au Au O O O O Ba Ba Au Au O O O O Au", "substrate_atoms": 90, "positions_from_the_learned_potential_A": [[-1.92, 8.14, 7.41], [-3.83, 9.43, 7.23], [-3.83, 6.85, 7.22], [-3.84, 5.43, 9.08], [-1.92, 6.78, 9.18], [-5.75, 4.08, 9.19], [-1.92, 8.14, 11.1], [-3.84, 9.5, 11.07], [-3.84, 6.78, 11.07], [-3.84, 5.43, 13.0], [-1.92, 6.78, 13.0], [-5.76, 4.07, 13.0], [-1.92, 8.14, 14.92], [-3.84, 9.5, 14.92], [-3.84, 6.78, 14.92], [-3.84, 5.43, 16.83], [-1.92, 6.78, 16.83], [-5.76, 4.07, 16.83], [-1.92, 8.14, 18.75], [-3.84, 9.5, 18.75], [-3.84, 6.78, 18.75], [-3.84, 5.43, 20.67], [-1.91, 6.78, 20.69], [-5.75, 4.07, 20.66], [-1.86, 8.11, 22.57], [-3.77, 9.46, 22.56], [-3.89, 6.81, 22.59], [-3.68, 5.52, 24.49], [-1.9, 6.78, 24.34], [-5.44, 3.92, 24.71], [-5.75, 8.14, 7.41], [0.0, 4.0, 7.23], [0.0, 1.43, 7.22], [-7.67, 5.43, 9.08], [-5.75, 6.78, 9.18], [1.92, 4.08, 9.19], [-5.76, 8.14, 11.1], [0.0, 4.07, 11.07], [0.0, 1.35, 11.07], [0.0, 0.0, 13.0], [-5.76, 6.78, 13.0], [1.92, 4.07, 13.0], [-5.76, 8.14, 14.92], [0.0, 4.07, 14.92], [0.0, 1.36, 14.92], [-7.67, 5.43, 16.83], [-5.76, 6.78, 16.83], [1.92, 4.07, 16.83], [1.92, 2.71, 18.75], [0.0, 4.07, 18.75], [0.0, 1.36, 18.75], [-0.0, 0.0, 20.63], [-5.77, 6.78, 20.67], [1.93, 4.06, 20.71], [1.88, 2.7, 22.65], [-0.05, 4.08, 22.58], [-0.03, 1.4, 22.52], [3.69, 5.42, 24.25], [-5.8, 6.65, 24.64], [1.78, 4.08, 24.45], [-1.92, 2.71, 7.41], [-3.83, 4.0, 7.23], [0.0, 6.85, 7.22], [0.0, 5.43, 9.08], [1.92, 6.78, 9.18], [-1.92, 4.08, 9.19], [-1.92, 2.71, 11.1], [-3.84, 4.07, 11.07], [0.0, 6.78, 11.07], [0.0, 5.43, 13.0], [1.92, 6.78, 13.0], [-1.92, 4.07, 13.0], [-1.92, 2.71, 14.92], [-3.84, 4.07, 14.92], [0.0, 6.78, 14.92], [0.0, 5.43, 16.83], [1.92, 6.78, 16.83], [-1.92, 4.07, 16.83], [-1.92, 2.71, 18.75], [-3.84, 4.07, 18.75], [-0.0, 6.78, 18.75], [0.01, 5.42, 20.69], [1.92, 6.78, 20.66], [-1.94, 4.07, 20.68], [-1.94, 2.76, 22.69], [-3.86, 4.12, 22.61], [0.08, 6.79, 22.6], [-0.09, 5.44, 24.54], [-1.87, 1.34, 24.72], [-1.94, 4.09, 24.57], [0.73, 5.61, 45.97], [-3.42, 5.74, 45.7], [0.71, 3.72, 46.54], [-4.16, 9.46, 45.81], [-4.34, 5.0, 44.96], [-2.1, 7.97, 45.01], [-1.76, 3.81, 44.95], [1.94, 3.0, 45.13], [-0.1, 0.36, 44.89], [0.57, 7.21, 44.76], [0.34, 2.22, 44.22], [-4.44, 7.69, 43.76], [-1.33, 6.02, 43.2], [-4.92, 5.83, 43.2], [0.67, 5.97, 43.12], [2.67, 5.76, 43.1], [-5.49, 3.97, 42.7], [-2.58, 3.85, 42.26], [0.81, 4.71, 41.57], [-0.36, 2.31, 41.49], [-4.16, 9.09, 41.52], [-0.38, 8.4, 41.51], [-2.31, 5.68, 41.5], [-5.46, 6.66, 41.43], [-2.01, 7.51, 40.73], [0.94, 7.37, 40.39], [-7.31, 5.7, 39.78], [0.45, 5.52, 39.78], [-5.31, 5.53, 39.78], [-3.3, 5.35, 39.78], [-0.04, 3.68, 39.17], [-4.77, 8.96, 38.83], [-5.18, 4.37, 38.15], [-2.57, 7.39, 38.07], [-2.53, 3.33, 38.07], [1.29, 2.65, 38.06], [3.21, 5.36, 38.07], [0.08, 6.35, 37.99], [-0.33, 1.75, 37.3], [-5.06, 7.04, 36.97], [-1.79, 5.36, 36.36], [-5.54, 5.19, 36.36], [0.21, 5.2, 36.35], [2.22, 5.02, 36.36], [-2.19, 8.77, 35.75], [-3.09, 3.2, 35.41], [0.34, 4.03, 34.72], [-0.89, 1.63, 34.64], [-4.68, 8.43, 34.64], [-0.87, 7.74, 34.64], [-2.78, 5.02, 34.65], [-5.91, 6.02, 34.57], [-2.48, 6.84, 33.88], [0.46, 6.7, 33.54], [-3.95, 10.46, 32.93], [-0.02, 4.86, 32.93], [-5.78, 4.86, 32.93], [-3.77, 4.68, 32.94], [-0.51, 3.01, 32.32], [-5.25, 8.3, 31.99], [-1.81, 9.02, 31.4], [-3.02, 6.66, 31.12], [-2.99, 2.63, 31.16], [0.81, 1.97, 31.24], [2.73, 4.7, 31.2], [-0.38, 5.65, 31.14], [-0.8, 1.09, 30.47], [-5.51, 6.27, 30.34], [-2.22, 4.59, 29.46], [-6.13, 4.5, 29.7], [-0.25, 4.45, 29.48], [1.77, 4.39, 29.48], [-2.91, 8.17, 28.9], [-0.06, 8.05, 28.57], [-0.15, 3.28, 27.93], [-1.63, 1.22, 27.54], [-5.29, 7.99, 27.45], [-1.59, 7.11, 27.72], [-3.54, 4.45, 27.77], [-6.54, 5.56, 28.12], [-3.2, 6.2, 26.9], [-0.26, 6.07, 26.76], [-4.04, 9.95, 26.25], [-5.94, 4.52, 26.61]], "relaxed_positions_A": [[-1.92, 8.14, 7.41], [-3.83, 9.43, 7.23], [-3.83, 6.85, 7.22], [-3.84, 5.43, 9.08], [-1.92, 6.78, 9.18], [-5.75, 4.08, 9.19], [-1.92, 8.14, 11.1], [-3.84, 9.5, 11.07], [-3.84, 6.78, 11.07], [-3.84, 5.43, 13.0], [-1.92, 6.78, 13.0], [-5.76, 4.07, 13.0], [-1.92, 8.14, 14.92], [-3.84, 9.5, 14.92], [-3.84, 6.78, 14.92], [-3.84, 5.43, 16.83], [-1.92, 6.78, 16.83], [-5.76, 4.07, 16.83], [-1.92, 8.14, 18.75], [-3.84, 9.5, 18.75], [-3.84, 6.78, 18.75], [-3.85, 5.43, 20.66], [-1.91, 6.78, 20.68], [-5.75, 4.07, 20.65], [-1.87, 8.12, 22.57], [-3.78, 9.46, 22.56], [-3.89, 6.81, 22.57], [-3.7, 5.52, 24.46], [-1.91, 6.78, 24.35], [-5.47, 3.93, 24.67], [-5.75, 8.14, 7.41], [0.0, 4.0, 7.23], [0.0, 1.43, 7.22], [-7.67, 5.43, 9.08], [-5.75, 6.78, 9.18], [1.92, 4.08, 9.19], [-5.76, 8.14, 11.1], [0.0, 4.07, 11.07], [0.0, 1.35, 11.07], [0.0, 0.0, 13.0], [-5.76, 6.78, 13.0], [1.92, 4.07, 13.0], [-5.76, 8.14, 14.92], [0.0, 4.07, 14.92], [0.0, 1.36, 14.92], [-7.67, 5.43, 16.83], [-5.76, 6.78, 16.83], [1.92, 4.07, 16.83], [1.92, 2.71, 18.75], [0.0, 4.07, 18.75], [0.0, 1.36, 18.75], [-0.01, 0.0, 20.63], [-5.77, 6.78, 20.67], [1.93, 4.06, 20.7], [1.87, 2.7, 22.64], [-0.06, 4.08, 22.55], [-0.05, 1.4, 22.53], [3.67, 5.42, 24.27], [-5.8, 6.66, 24.62], [1.76, 4.09, 24.42], [-1.92, 2.71, 7.41], [-3.83, 4.0, 7.23], [0.0, 6.85, 7.22], [0.0, 5.43, 9.08], [1.92, 6.78, 9.18], [-1.92, 4.08, 9.19], [-1.92, 2.71, 11.1], [-3.84, 4.07, 11.07], [0.0, 6.78, 11.07], [0.0, 5.43, 13.0], [1.92, 6.78, 13.0], [-1.92, 4.07, 13.0], [-1.92, 2.71, 14.92], [-3.84, 4.07, 14.92], [0.0, 6.78, 14.92], [0.0, 5.43, 16.83], [1.92, 6.78, 16.83], [-1.92, 4.07, 16.83], [-1.92, 2.71, 18.75], [-3.84, 4.07, 18.75], [0.0, 6.78, 18.75], [0.01, 5.42, 20.67], [1.92, 6.78, 20.66], [-1.94, 4.07, 20.67], [-1.94, 2.77, 22.67], [-3.86, 4.12, 22.59], [0.07, 6.8, 22.59], [-0.09, 5.45, 24.5], [-1.89, 1.34, 24.74], [-1.95, 4.11, 24.52], [0.75, 5.59, 45.94], [-3.4, 5.73, 45.68], [0.73, 3.71, 46.51], [-4.14, 9.45, 45.78], [-4.32, 4.99, 44.94], [-2.07, 7.96, 44.99], [-1.73, 3.8, 44.92], [1.96, 2.99, 45.1], [-0.08, 0.34, 44.86], [0.6, 7.19, 44.73], [0.36, 2.2, 44.19], [-4.42, 7.67, 43.73], [-1.31, 6.0, 43.18], [-4.89, 5.82, 43.18], [0.7, 5.96, 43.1], [2.69, 5.74, 43.08], [-5.47, 3.95, 42.67], [-2.56, 3.84, 42.23], [0.84, 4.7, 41.54], [-0.34, 2.29, 41.46], [-4.14, 9.07, 41.49], [-0.36, 8.38, 41.49], [-2.29, 5.67, 41.47], [-5.43, 6.64, 41.4], [-1.99, 7.5, 40.7], [0.96, 7.36, 40.36], [-7.29, 5.68, 39.75], [0.47, 5.51, 39.75], [-5.29, 5.52, 39.75], [-3.28, 5.34, 39.76], [-0.02, 3.67, 39.14], [-4.75, 8.95, 38.81], [-5.16, 4.35, 38.12], [-2.55, 7.38, 38.04], [-2.51, 3.32, 38.04], [1.31, 2.63, 38.04], [3.23, 5.34, 38.04], [0.11, 6.34, 37.96], [-0.31, 1.74, 37.28], [-5.03, 7.02, 36.94], [-1.77, 5.35, 36.33], [-5.52, 5.18, 36.33], [0.23, 5.18, 36.33], [2.24, 5.0, 36.33], [-2.17, 8.76, 35.72], [-3.07, 3.19, 35.38], [0.36, 4.02, 34.7], [-0.87, 1.62, 34.62], [-4.66, 8.41, 34.62], [-0.85, 7.73, 34.61], [-2.76, 5.01, 34.62], [-5.89, 6.0, 34.54], [-2.46, 6.83, 33.85], [0.49, 6.69, 33.52], [-3.93, 10.44, 32.91], [-0.0, 4.84, 32.9], [-5.76, 4.85, 32.9], [-3.75, 4.67, 32.91], [-0.49, 3.0, 32.29], [-5.22, 8.28, 31.96], [-1.78, 9.02, 31.36], [-2.99, 6.64, 31.14], [-2.98, 2.63, 31.17], [0.84, 1.96, 31.23], [2.74, 4.68, 31.19], [-0.34, 5.64, 31.1], [-0.78, 1.08, 30.45], [-5.48, 6.27, 30.3], [-2.22, 4.6, 29.46], [-6.1, 4.5, 29.67], [-0.25, 4.43, 29.47], [1.77, 4.39, 29.46], [-2.86, 8.16, 28.87], [-0.01, 8.05, 28.54], [-0.16, 3.3, 27.9], [-1.6, 1.16, 27.58], [-5.26, 7.98, 27.49], [-1.56, 7.1, 27.72], [-3.55, 4.44, 27.76], [-6.53, 5.56, 28.09], [-3.18, 6.2, 26.92], [-0.28, 6.06, 26.73], [-4.07, 9.94, 26.26], [-5.92, 4.54, 26.57]], "largest_force_eV_per_A": 0.017}, "notes_on_the_results": {"warnings": ["The slab of BaAu₂O₄ carries a field, by which its levels are put 0.25 eV higher at the interface than in its middle. The values are less sure for that.", "Alone, the slab of BaAu₂O₄ has states deep in its gap, as a face that isn't fully reconstructed does. Its bare levels, the dipole and the work may therefore be far from a real surface's, and so may the line-up where the crystals hardly bond.", "The joined cell has next to no gap in r²SCAN, so the offsets depend on how the states there are filled.", "Alone, the slab of BaAu₂O₄ has rearranged, moving an atom of O by 3.3 Å. Its bare levels are that slab's, and the work is measured against it.", "The joined cell is the search's own, and wasn't started again from the lower bare film, so it may not be the lowest. A lower one would have a higher work, and could have another line-up and dipole.", "The comparison with measurements had each search's own bare slabs and joined cell, so it doesn't test a work that is found this way."]}, "run_times": ["structure search with the learned potential PET-MAD and D3 (174 atoms): 495 s on 16 vCPUs (AMD EPYC).", "r²SCAN+rVV10 potentials and edges of a bulk crystal in our DFT code, 2 runs (3 to 14 atoms): 7 to 9 s each on 16 vCPUs (AMD EPYC, Intel Xeon).", "HSE06 band edges of a bulk crystal in our DFT code, 2 runs (3 to 14 atoms): 5 to 18 s each on 16 vCPUs (Intel Xeon).", "r²SCAN+rVV10 relaxation of a slab in our DFT code, 3 runs (84 to 174 atoms): 68 to 576 s each on 16 vCPUs (AMD EPYC).", "r²SCAN+rVV10 single point of a slab in our DFT code, 3 runs (84 to 174 atoms): 33 to 199 s each on 16 vCPUs (AMD EPYC, Intel Xeon).", "r²SCAN+rVV10 relaxation of the film that starts from the table's slab in our DFT code (84 atoms): 193 s on 16 vCPUs (Intel Xeon).", "r²SCAN+rVV10 single point of the film that starts from the table's slab in our DFT code (84 atoms): 256 s on 16 vCPUs (Intel Xeon).", "HSE06 band edges of CaF₂, at listed points and over the zone, in our DFT code (3 atoms): 7 s on 16 vCPUs (AMD EPYC).", "HSE06 band edges of BaAu₂O₄, at listed points and over the zone, in our DFT code (14 atoms): 23 s on 16 vCPUs (Intel Xeon)."]}